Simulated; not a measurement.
{"formula": "Zr2Nb3W", "space_group": "R-3m", "property": "Bader charges", "method": {"name": "r²SCAN, with Bader's analysis of the density", "program": "our DFT code", "known_error": "In our tests on over 100 crystals, our DFT code's and VASP's mean charges of an element differed by 0.01 e in the median, and by about 0.3 e at most, in perchlorates, where our DFT code's match a calculation with all the electrons."}, "notes": ["A Bader charge is not an oxidation state: in a salt it's usually smaller, and in an alloy it also counts how the atoms share the space.", "Our own script averages the atoms' charges, and gives any maximum of the density on a bond between two like atoms of a non-metal or metalloid to those atoms.", "Electrons between the atoms, as in an electride, count as an atom's unless the density has a maximum there.", "The values leave out spin–orbit coupling."], "values": {"mean_charges_e": {"Zr": 1.24, "Nb": -0.3, "W": -1.58}, "mean_basin_volumes_Å3": {"Zr": 16.4, "Nb": 20.0, "W": 25.3}}, "structure": {"cell": {"a": 5.547, "c": 13.311}, "sites": [["Zr", "6c", 0, 0, 0.3743], ["Nb", "9d", 0.5, 0, 0.5], ["W", "3a", 0, 0, 0]], "relaxed_in": "r²SCAN", "starting_structure": "a guess, made by putting other elements into another crystal's structure, and relaxing or resizing it with learned potentials"}, "ground_state": {"method": "r²SCAN", "program": "our DFT code", "energy_above_hull_meV_per_atom": 54, "magnetic_order": "none"}, "run_times": {"this_property": ["Our DFT code, r²SCAN single point with Bader charges (6 atoms, 9×9×9 k-mesh): 25 s on 4 vCPUs (AMD EPYC)."]}}